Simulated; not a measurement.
{"series": "Ordered monolayers: R = 1H,1H,2H,2H-perfluorohexyl; bare anatase TiO₂(101); 3.45 molecules per nm²", "what_changes": "the head", "about": "These values are gathered from the members' own records, and the series may have further members that aren't given here. A pair of members is compared in the methods that have both. The methods disagree on it if two put it in opposite orders, each by more than any stated margin, and it's otherwise too close to tell if one is within that margin. Signs are counted likewise. A percentage is null where the mean size is within the margin. Agreement between methods doesn't show that they're right.", "quantities": [{"quantity": "the energy of the equation, per molecule, in eV", "methods_and_checks": ["Plane-wave PAW DFT in VASP 6.6.1, at 0 K with no vibrations. rev-vdW-DF2 relaxed the structures, and r²SCAN+rVV10, optB88-vdW and BEEF-vdW are single points on those. These calculations missed our marks against measured monolayers, as their changes of work function are off by 69 to 87%, mostly too negative, and their energies are unchecked. A second, harder search of 55 random layers found a packing over 0.1 eV lower for 3 of them, by up to 0.3 eV (16%). It moved their changes of work function, which depend strongly on the packing, by about 0.14 eV (12%) on average, and by up to 1.6 eV."], "members": [{"member": "R–COOH → RCOO* + H*", "rev-vdW-DF2": -1.64, "r²SCAN+rVV10": -1.92, "optB88-vdW": -2.02, "BEEF-vdW": -1.36}, {"member": "R–PO(OH)₂ → RPO₃H* + H*", "rev-vdW-DF2": -2.58, "r²SCAN+rVV10": -2.89, "optB88-vdW": -3.01, "BEEF-vdW": -2.21}, {"member": "R–SH → RS* + H*", "note": "Protons moved as it relaxed. In each cell the molecules have given none to the face, where by the equation they give 2. The values are of the relaxed structure.", "rev-vdW-DF2": -1.21, "r²SCAN+rVV10": -1.38, "optB88-vdW": -1.57, "BEEF-vdW": -1.05}], "agreement": {"margin": 0.1, "all methods": {"on_each_member's_sign": {"agree": 3, "disagree": 0}, "on_each_pair's_order": {"agree": 3, "disagree": 0}}, "r²SCAN+rVV10 against rev-vdW-DF2": {"on_each_member's_sign": {"agree": 3, "disagree": 0}, "on_each_pair's_order": {"agree": 3, "disagree": 0}, "mean_difference": -0.253, "mean_absolute_difference_as_percent_of_the_mean_size": 14.0, "mean_absolute_difference_in_changes_between_members_as_percent_of_their_mean_size": 10.2}, "optB88-vdW against rev-vdW-DF2": {"on_each_member's_sign": {"agree": 3, "disagree": 0}, "on_each_pair's_order": {"agree": 3, "disagree": 0}, "mean_difference": -0.39, "mean_absolute_difference_as_percent_of_the_mean_size": 21.5, "mean_absolute_difference_in_changes_between_members_as_percent_of_their_mean_size": 5.1}, "BEEF-vdW against rev-vdW-DF2": {"on_each_member's_sign": {"agree": 3, "disagree": 0}, "on_each_pair's_order": {"agree": 3, "disagree": 0}, "mean_difference": 0.27, "mean_absolute_difference_as_percent_of_the_mean_size": 14.9, "mean_absolute_difference_in_changes_between_members_as_percent_of_their_mean_size": 15.3}}}, {"quantity": "the change of work function, in eV", "methods_and_checks": ["Plane-wave PAW DFT in VASP 6.6.1, at 0 K with no vibrations. rev-vdW-DF2 relaxed the structures, and r²SCAN+rVV10, optB88-vdW and BEEF-vdW are single points on those. These calculations missed our marks against measured monolayers, as their changes of work function are off by 69 to 87%, mostly too negative, and their energies are unchecked. A second, harder search of 55 random layers found a packing over 0.1 eV lower for 3 of them, by up to 0.3 eV (16%). It moved their changes of work function, which depend strongly on the packing, by about 0.14 eV (12%) on average, and by up to 1.6 eV."], "members": [{"member": "R–COOH → RCOO* + H*", "rev-vdW-DF2": 0.6, "r²SCAN+rVV10": 0.64, "optB88-vdW": 0.62, "BEEF-vdW": 0.72}, {"member": "R–PO(OH)₂ → RPO₃H* + H*", "rev-vdW-DF2": 0.44, "r²SCAN+rVV10": 0.51, "optB88-vdW": 0.46, "BEEF-vdW": 0.54}, {"member": "R–SH → RS* + H*", "note": "Protons moved as it relaxed. In each cell the molecules have given none to the face, where by the equation they give 2. The values are of the relaxed structure.", "rev-vdW-DF2": -0.55, "r²SCAN+rVV10": -0.56, "optB88-vdW": -0.55, "BEEF-vdW": -0.52}], "agreement": {"margin": 0.3, "all methods": {"on_each_member's_sign": {"agree": 3, "disagree": 0}, "on_each_pair's_order": {"agree": 2, "disagree": 0, "too_close_to_tell": 1}}, "r²SCAN+rVV10 against rev-vdW-DF2": {"on_each_member's_sign": {"agree": 3, "disagree": 0}, "on_each_pair's_order": {"agree": 2, "disagree": 0, "too_close_to_tell": 1}, "mean_difference": 0.0333, "mean_absolute_difference_as_percent_of_the_mean_size": 7.5, "mean_absolute_difference_in_changes_between_members_as_percent_of_their_mean_size": 7.0}, "optB88-vdW against rev-vdW-DF2": {"on_each_member's_sign": {"agree": 3, "disagree": 0}, "on_each_pair's_order": {"agree": 2, "disagree": 0, "too_close_to_tell": 1}, "mean_difference": 0.0133, "mean_absolute_difference_as_percent_of_the_mean_size": 2.5, "mean_absolute_difference_in_changes_between_members_as_percent_of_their_mean_size": 1.7}, "BEEF-vdW against rev-vdW-DF2": {"on_each_member's_sign": {"agree": 3, "disagree": 0}, "on_each_pair's_order": {"agree": 2, "disagree": 0, "too_close_to_tell": 1}, "mean_difference": 0.0833, "mean_absolute_difference_as_percent_of_the_mean_size": 15.7, "mean_absolute_difference_in_changes_between_members_as_percent_of_their_mean_size": 7.8}}}]}